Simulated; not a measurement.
{"title": "Pt dissolved in NbO-type WN", "series": ["Guests in NbO-type WN, between the sites", "Guests in NbO-type WN, on the N site", "Guests in NbO-type WN, on the W site", "Pt in conducting nitrides, between the sites", "Pt in conducting nitrides, on a metal's site", "Pt in conducting nitrides, on a non-metal's site"], "method": "Plane-wave PAW DFT in our DFT code, in a neutral periodic cell of the ideal crystal, of fixed size, at 0 K, with no zero-point energy or spin–orbit coupling. The learned potential PET-OMat-S 1.0 proposed starting structures, and gives none of the values. r²SCAN relaxed them with quicker settings: a 2×2×2 k-mesh, a smearing of 0.2 eV, coarser grids, larger cores for a host's late metals, and plane waves that fade out around 390 eV. r²SCAN's energies are single points at those structures, on a 6×6×6 mesh (interpolated from a coarser one) with that cutoff at 570 eV and a search for lower electronic and magnetic states, and are extrapolated from a smearing of 0.1 eV to none. PBEsol, RPBE and optB86b-vdW gave single points on the coarse mesh, with spin only where r²SCAN has moments and with those structures stretched to each one's own lattice, and take r²SCAN's correction for the mesh.", "definitions": "A solution energy is that of putting one guest atom in the crystal, and is positive where that costs energy. The guest comes from face-centred cubic Pt. A removed host atom goes to a reservoir at either of two limits. Each is where the host meets that pure element (body-centred cubic W; N₂ gas) or, if that comes first, where the other element's vacancies cost nothing. Each method has its own limits, which are named as in r²SCAN. These are outer bounds, which ignore antisites, the host's other compounds and any that the guest would form. A relaxation volume is by how much the defect would swell a free crystal, from the cell's pressure. The strain energy is roughly what that swelling would take off the solution energy, and hasn't been taken off. A route's highest saddle includes the making of any vacancy, and so is its activation energy in equilibrium, along its easiest direction. Routes and sites that aren't listed aren't compared, and may be lower.", "known_errors": "These solution energies haven't been checked against measurements. Interstitials' barriers in compounds haven't been checked against measurements. In tests, a final mesh 1.6 times as dense moved 9 solution energies by 0.03 eV on average (0.9% of their size, and 0.06 eV at most). Cells of twice the size moved 15 solution energies by 0.05 eV on average (1.4% of their size, and 0.19 eV at most). VASP in our DFT code's place moved 9 solution energies by 0.01 eV on average (0.3% of their size, and 0.03 eV at most).", "host": {"name": "NbO-type WN", "structure": "NbO type, which is rock salt with ordered vacancies on a quarter of both sites", "space_group": "Pm-3m (221)", "r²SCAN lattice constants, Å": [4.101, 4.101, 4.101], "r²SCAN bulk modulus, GPa": 371, "supercell": "96 sites, at least 11.6 Å from their images", "formation energy, eV per atom": {"r²SCAN": -0.48, "PBEsol": -0.55, "RPBE": -0.24, "optB86b-vdW": -0.54}, "r²SCAN mean Bader charges, e": {"W": 1.51, "N": -1.51}, "r²SCAN chemical potentials, in eV from the pure elements'": {"W-rich": {"W": 0.0, "N": -0.96}, "N-rich": {"W": -0.96, "N": 0.0}}}, "sites": {"on the W site": {"solution energy, eV": {"against pure W": {"r²SCAN": 3.24, "PBEsol": 3.16, "RPBE": 3.14, "optB86b-vdW": 3.19}, "W-rich": {"r²SCAN": 3.24, "PBEsol": 3.16, "RPBE": 3.14, "optB86b-vdW": 3.19}, "N-rich": {"r²SCAN": 2.28, "PBEsol": 2.07, "RPBE": 2.67, "optB86b-vdW": 2.11}}, "agreement": "r²SCAN, PBEsol, RPBE and optB86b-vdW put its value against pure W from 3.14 to 3.24 eV, a spread of 3% of r²SCAN's value.", "in r²SCAN": {"guest's nearest atoms' distances, Å": {"N": [2.07, 2.07, 2.07, 2.08]}, "guest's Bader charge, e": 0.42, "guest's Bader volume, Å³": 14.7, "guest's moment, μB": 0.0, "relaxation volume, Å³": -0.2, "those distances in the perfect crystal, Å": {"N": [2.05, 2.05, 2.05, 2.05]}, "guest's distance from the site, Å": 0.0, "largest move of a host atom, Å": 0.06, "strain energy of the fixed cell, eV": 0.0, "atoms around the guest (x y z from it, Å)": "N 0.00 0.00 -2.07; N 0.00 0.00 2.07; N 2.07 0.00 0.00; N -2.08 0.00 0.00; W -2.09 -2.03 0.00; W -2.10 2.03 0.00; W 2.09 -2.03 0.00; W 2.09 2.03 0.00; W 0.00 2.04 -2.11; W 0.00 2.04 2.11; W 0.00 -2.04 -2.11; W 0.00 -2.04 2.11"}}, "on the N site": {"solution energy, eV": {"against pure N": {"r²SCAN": 4.23, "PBEsol": 4.29, "RPBE": 3.66, "optB86b-vdW": 4.27}, "W-rich": {"r²SCAN": 3.27, "PBEsol": 3.2, "RPBE": 3.18, "optB86b-vdW": 3.18}, "N-rich": {"r²SCAN": 4.23, "PBEsol": 4.29, "RPBE": 3.66, "optB86b-vdW": 4.27}}, "agreement": "r²SCAN, PBEsol, RPBE and optB86b-vdW put its value against pure N from 3.66 to 4.29 eV, a spread of 15% of r²SCAN's value.", "in r²SCAN": {"guest's nearest atoms' distances, Å": {"N": [2.37, 2.37, 2.37, 2.37, 3.06], "W": [2.52, 2.52, 2.52, 2.52, 3.08, 3.08, 3.08, 3.08]}, "guest's Bader charge, e": -0.64, "guest's Bader volume, Å³": 17.1, "guest's moment, μB": 0.0, "relaxation volume, Å³": 11.0, "those distances in the perfect crystal, Å": {"W": [2.05, 2.05, 2.05, 2.05]}, "guest's distance from the site, Å": 1.04, "largest move of a host atom, Å": 0.22, "strain energy of the fixed cell, eV": 0.13, "atoms around the guest (x y z from it, Å)": "N 0.00 -2.13 -1.03; N 2.13 0.00 -1.03; N -2.13 0.00 -1.03; N 0.00 2.13 -1.03; W 0.00 -2.24 1.16; W 2.24 0.00 1.16; W -2.24 0.00 1.16; W 0.00 2.24 1.16; N 0.00 0.00 -3.06; W 2.06 -2.06 -1.00; W -2.06 -2.06 -1.00; W 2.06 2.06 -1.00; W -2.06 2.06 -1.00"}}, "added, as an interstitial": {"solution energy, eV": {"r²SCAN": 4.07, "PBEsol": 3.49, "RPBE": 3.99, "optB86b-vdW": 3.66}, "agreement": "r²SCAN, PBEsol, RPBE and optB86b-vdW put it from 3.49 to 4.07 eV, a spread of 14% of r²SCAN's value.", "in r²SCAN": {"form": "The guest is on a site of W, 0.07 Å from its centre. An atom of W (3.2 Å from the guest) lies off the sites, 2.12 Å from an atom of N.", "guest's nearest atoms' distances, Å": {"N": [2.05, 2.05, 2.11, 2.11]}, "guest's Bader charge, e": 0.39, "guest's Bader volume, Å³": 14.7, "guest's moment, μB": 0.0, "relaxation volume, Å³": 8.6, "atoms around the guest (x y z from it, Å)": "N -0.05 -2.05 0.00; N 2.05 0.05 0.00; N -2.11 0.12 0.00; N -0.12 2.11 0.00; W 2.04 0.04 -2.03; W -0.04 -2.05 -2.03; W 2.04 0.04 2.04; W -0.04 -2.04 2.04; W 0.00 2.15 -2.10; W -2.15 0.00 -2.10; W 0.00 2.15 2.10; W -2.15 0.00 2.10; W -2.27 2.26 0.00; N 2.00 -2.00 -2.04; N 2.00 -2.00 2.04", "strain energy of the fixed cell, eV": 0.08}}}, "compared": {"W-rich": {"lowest of these sites": {"r²SCAN": "W site", "PBEsol": "W site", "RPBE": "W site", "optB86b-vdW": "N site"}, "each route's highest saddle over the guest on its lowest site, eV": {"as an interstitial": {"r²SCAN": 4.73, "PBEsol": 4.82, "RPBE": 4.64, "optB86b-vdW": 4.53}}}, "N-rich": {"lowest of these sites": {"r²SCAN": "W site", "PBEsol": "W site", "RPBE": "W site", "optB86b-vdW": "W site"}, "each route's highest saddle over the guest on its lowest site, eV": {"as an interstitial": {"r²SCAN": 5.68, "PBEsol": 5.92, "RPBE": 5.11, "optB86b-vdW": 5.61}}}}, "run_times": ["r²SCAN relaxation of the perfect supercell, in our DFT code (96 atoms): 46 s on 16 vCPUs (AMD EPYC).", "r²SCAN single points at the full cutoff, on the fine mesh with a search for lower electronic states, and on the coarse mesh, in our DFT code, 6 runs (96 to 97 atoms): 995 to 2,065 s each on 16 vCPUs (AMD EPYC, Intel Xeon, Intel Xeon 6975P-C).", "single points in PBEsol, RPBE, optB86b-vdW, in our DFT code, 4 runs (96 to 97 atoms): 148 to 831 s each on 8 vCPUs (AMD EPYC, Intel Xeon).", "relaxations of a reference crystal or molecule in each functional, in our DFT code, 8 runs (1 to 6 atoms): 7 to 32 s each on 8 vCPUs (AMD EPYC).", "a search for single sites' forms with the learned potential PET-OMat-S 1.0, which only proposes structures, 2 runs (96 atoms): 49 to 53 s each on 4 vCPUs (Intel Xeon).", "r²SCAN relaxations of one site, in our DFT code, 2 runs (96 atoms): 39 to 118 s each on 8 vCPUs (AMD EPYC, Intel Xeon).", "a search for forms and paths with the learned potential PET-OMat-S 1.0, which only proposes structures, 2 runs (97 atoms): 1,091 to 1,312 s each on 8 vCPUs (AMD EPYC, Intel Xeon).", "a stretch of the search for the lowest path, which is many r²SCAN relaxations and elastic bands, in our DFT code, 5 runs (97 atoms): 950 to 3,743 s each on 16 vCPUs (Intel Xeon).", "a search for forms and paths with the learned potential PET-MAD-S 1.6, which only proposes structures (97 atoms): 4,780 s on 8 vCPUs (AMD EPYC)."]}